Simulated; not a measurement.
{"material": "Pnma ScAlO₃(100) on P4/nmm Ba₂OTe(001)", "family": "junctions of semiconductors and insulators", "design": {"substrate": "Ba2OTe", "film": "ScAlO3", "fit": 1}, "method": "One abrupt interface between two stoichiometric slabs in vacuum, at 0 K, with the film strained to the substrate. Indices are on the axes of each space group's standard setting. Each crystal was relaxed beforehand in r²SCAN+rVV10 in VASP. The learned potential PET-MAD ranked its faces and endings, and with D3 chose the arrangement, and but for magnetic metals and some other magnets set the film's thinning and inner displacements and each slab's far face, which DFT holds as they are. r²SCAN+rVV10 in our DFT code (PAW, 480 eV, dipole correction) relaxed up to 6 Å on each side of the interface, and the same atoms of each slab alone, for up to three pairs of endings. The values are those of the pair with the highest work of separation less the cost of its two cuts, which is the potential's less what the bare slabs gain in DFT. Band edges are those of the unstrained bulk crystals in HSE06, plus any spin–orbit shift from r²SCAN in VASP, lined up by the atoms' potentials in each slab's middle, and followed to the interface along any field there.", "check_against_measurements": {"summary": "The valence offsets were compared with published measurements on 103 pairs, whatever face was measured, and the conduction offsets on 40, many of them derived from measured gaps. They were 0.91 and 0.93 eV off (root mean square). Half of the valence offsets were within 0.38 eV, but 19 missed by over 1 eV, and the worst by 3.9 eV. Sorted afterwards, those with a face that is said to be made neutral by a partly filled plane, or with a warning of a field, did no better than predicting no change, and those with a gap of over 6 eV were about 1.2 eV off. The work and the dipole are unchecked. About a fifth of the library was added after this comparison: most of its magnets, ordered alloys and semimetals, every crystal of over 24 atoms, and those with Pr, Nd or a noble gas.", "properties": {"valence offset": {"bar": "missed, with a mean error in a change of 0.92 eV, against a bar of 0.35 and 1.76 for predicting no change", "least_change_taken_as_resolved": "0.95 eV"}, "conduction offset": {"bar": "missed, with a mean error in a change of 0.70 eV, against a bar of 0.35 and 1.42 for predicting no change", "least_change_taken_as_resolved": "0.95 eV"}}}, "warnings": ["Nothing tests how far the two crystals would react in time, or whether this interface could be grown. Other faces, endings or oxygen contents can give very different values."], "substrate": {"formula": "Ba2OTe", "space_group": "P4/nmm", "lattice_lengths_A": [5.042, 5.042, 9.982], "face": "(001)", "cells_in_the_ending": 1, "outer_planes_before_relaxing": "Ba, Te at 0.4 Å, O at 2.4 Å", "on_the_relaxed_bare_face": "each element's outermost atom lies at a depth of 0.0 Å for Ba, 0.3 Å for Te and 2.4 Å for O", "hse06_gap_eV": 2.42, "r2scan_rvv10_gap_without_spin_orbit_coupling_eV": 2.1, "spin_orbit_coupling_included": true, "bare_ionisation_energy_eV": 4.44, "bare_electron_affinity_eV": 2.03}, "film": {"formula": "ScAlO3", "space_group": "Pnma", "lattice_lengths_A": [5.224, 7.183, 4.926], "face": "(100)", "cells_in_the_ending": 1, "outer_planes_before_relaxing": "O₂, ScO at 0.7 Å, Al₂O at 1.1 Å, Sc at 1.4 Å", "on_the_relaxed_bare_face": "each element's outermost atom lies at a depth of 0.0 Å for O, 0.5 Å for Sc and 1.0 Å for Al", "note": "The lattice lengths are the unstrained crystal's, and the bare levels the strained film's.", "hse06_gap_eV": 6.54, "r2scan_rvv10_gap_without_spin_orbit_coupling_eV": 5.15, "spin_orbit_coupling_included": false, "bare_ionisation_energy_eV": 7.89, "bare_electron_affinity_eV": 1.35}, "fit": "3 cells of ScAlO₃(100) on 4 of Ba₂OTe(001), with [010] along [110], in 101.7 Å² and 274 atoms; the film is strained by −0.7% and −3.5% in the plane and +1.4% along its normal", "values": {"valence_offset_eV": -3.0, "conduction_offset_eV": 1.12, "work_of_separation_J_per_m2": 0.58, "shortest_distance_across_A": 2.86, "interface_dipole_eV": 0.45, "alignment": "straddling (type I), with the lower conduction edge in Ba₂OTe and the higher valence edge in Ba₂OTe"}, "standard_errors": {}, "definitions": {"valence_offset_eV": "The film's valence edge less the substrate's.", "conduction_offset_eV": "The film's conduction edge less the substrate's.", "work_of_separation_J_per_m2": "The energy to part the interface into two relaxed slabs, with the film still strained.", "shortest_distance_across_A": "The shortest distance between an atom of the substrate and one of the film.", "interface_dipole_eV": "How far joining raises the film's levels against the substrate's, from where a common vacuum level puts them."}, "search": ["the learned potential PET-MAD, with D3's dispersion, relaxed 32 placings, and has a work of separation of 0.65 J/m² for this one", "Ba₂OTe ends, before relaxing and in one cell of its face, in Ba, Te at 0.4 Å, O at 2.4 Å", "ScAlO₃ ends, before relaxing and in one cell of its face, in O₂, ScO at 0.7 Å, Al₂O at 1.1 Å, Sc at 1.4 Å"], "other_endings": [], "bonding": "shortest distance across 2.86 Å (O–Ba, the film's atom first); contacts within 1.17 times their covalent radii and 0.7 Å of both atoms' shortest: O–Ba 5.9 per nm² at 2.86–3.28 Å, Sc–Te 2.0 per nm² at 2.99–3.27 Å, Sc–Ba 3.0 per nm² at 3.34–3.89 Å", "structure": {"cell_A": [[5.042, 5.042, 0.0], [-10.083, 10.083, 0.0], [0.0, 0.0, 50.4]], "symbols": "Ba Te O Ba Ba O Te Ba Ba Te O Ba Ba O Te Ba Ba Te O Ba Ba O Te Ba Ba Te O Ba Ba O Te Ba Ba Te O Ba Ba O Te Ba Ba Te O Ba Ba O Te Ba Ba Te O Ba Ba O Te Ba Ba Te O Ba Ba O Te Ba O O Sc O Al Al O Sc O O O O Sc O Al Al O Sc O O O O Sc O Al Al O Sc O O O O Sc O Al Al O Sc O O O O Sc O Al Al O Sc O O O O Sc O Al Al O Sc O O O O Sc O Al Al O Sc O O O O Sc O Al Al O Sc O O O O Sc O Al Al O Sc O O O O Sc O Al Al O Sc O O O O Sc O Al Al O Sc O O O O Sc O Al Al O Sc O O O O Sc O Al Al O Sc O O O O Sc O Al Al O Sc O O O O Sc O Al Al O Sc O O O O Sc O Al Al O Sc O O O O Sc O Al Al O Sc O O O O Sc O Al Al O Sc O O O O Sc O Al Al O Sc O O O O Sc O Al Al O Sc O O O O Sc O Al Al O Sc O O", "substrate_atoms": 64, "positions_from_the_learned_potential_A": [[-5.04, 7.57, 6.88], [-2.52, 5.04, 7.2], [-5.04, 7.57, 9.26], [-0.01, 10.08, 10.17], [-2.53, 7.56, 10.16], [-2.52, 5.04, 11.04], [-5.04, 7.56, 13.13], [-2.52, 5.04, 13.48], [-5.04, 7.56, 16.8], [-2.52, 5.04, 17.15], [-5.04, 7.56, 19.24], [-0.03, 10.06, 20.1], [-2.5, 7.59, 20.11], [-2.61, 5.11, 20.97], [-5.1, 7.6, 23.47], [-2.63, 5.12, 23.33], [-5.04, 12.61, 6.88], [-2.52, 10.09, 7.2], [-5.04, 12.61, 9.26], [-5.05, 10.08, 10.17], [-2.53, 12.6, 10.16], [-2.52, 10.08, 11.04], [-5.04, 12.6, 13.13], [-2.52, 10.08, 13.48], [-5.04, 12.6, 16.8], [-2.52, 10.08, 17.15], [-5.04, 12.6, 19.24], [-5.03, 10.12, 20.17], [-2.55, 12.58, 20.18], [-2.51, 10.06, 21.08], [-5.06, 12.62, 22.87], [-2.37, 9.93, 23.6], [0.0, 2.52, 6.88], [-7.56, 10.09, 7.2], [0.0, 2.53, 9.26], [5.04, 5.04, 10.17], [2.51, 2.52, 10.16], [-7.56, 10.08, 11.04], [0.0, 2.52, 13.13], [-7.56, 10.08, 13.48], [0.0, 2.52, 16.8], [-7.56, 10.08, 17.15], [0.0, 2.52, 19.24], [5.01, 5.03, 20.16], [2.52, 2.55, 20.16], [-7.54, 10.06, 21.05], [-0.14, 2.64, 23.16], [-7.57, 10.09, 23.4], [0.0, 7.57, 6.88], [2.52, 5.04, 7.2], [0.0, 7.57, 9.26], [-0.01, 5.04, 10.17], [2.51, 7.56, 10.16], [2.52, 5.04, 11.04], [0.0, 7.56, 13.13], [2.52, 5.04, 13.48], [0.0, 7.56, 16.8], [2.52, 5.04, 17.15], [0.0, 7.56, 19.24], [0.0, 5.04, 20.16], [2.51, 7.53, 20.16], [2.51, 5.03, 20.99], [0.03, 7.51, 22.86], [2.5, 5.03, 23.6], [-3.71, 8.49, 43.52], [-6.01, 6.18, 43.52], [-1.89, 9.4, 42.96], [-3.01, 5.49, 42.96], [-3.78, 3.88, 42.55], [-1.41, 6.25, 42.55], [-3.29, 10.8, 42.66], [-4.37, 6.84, 42.45], [-2.12, 7.72, 41.63], [-0.21, 9.63, 41.63], [-4.43, 8.84, 40.97], [-6.37, 6.9, 40.97], [-0.25, 7.76, 40.42], [-3.92, 6.39, 40.27], [-0.53, 10.6, 40.02], [-3.08, 8.04, 40.02], [-2.21, 9.73, 39.84], [-5.93, 8.41, 39.58], [-1.72, 7.34, 38.97], [0.18, 9.23, 38.97], [-4.01, 8.39, 38.39], [-5.92, 6.48, 38.39], [-1.73, 9.25, 37.78], [-3.06, 5.53, 37.59], [1.13, 8.91, 37.37], [-1.4, 6.39, 37.37], [-3.09, 10.61, 37.14], [-4.42, 6.9, 36.95], [-2.14, 7.75, 36.34], [-0.23, 9.66, 36.34], [-4.44, 8.82, 35.74], [-6.34, 6.91, 35.74], [-0.22, 7.74, 35.13], [-3.93, 6.41, 34.94], [-0.55, 10.59, 34.71], [-3.07, 8.07, 34.72], [-2.22, 9.73, 34.49], [-5.93, 8.41, 34.31], [-1.71, 7.32, 33.69], [0.19, 9.23, 33.69], [-4.01, 8.39, 33.09], [-5.92, 6.48, 33.09], [-1.73, 9.25, 32.48], [-3.06, 5.53, 32.29], [1.13, 8.91, 32.07], [-1.4, 6.39, 32.07], [-3.09, 10.61, 31.84], [-4.42, 6.9, 31.66], [-2.14, 7.75, 31.04], [-0.23, 9.66, 31.04], [-4.42, 8.81, 30.44], [-6.34, 6.9, 30.44], [-0.22, 7.74, 29.87], [-3.93, 6.41, 29.58], [-0.56, 10.58, 29.41], [-3.06, 8.07, 29.41], [-2.21, 9.73, 29.16], [-5.88, 8.36, 29.03], [-1.72, 7.29, 28.44], [0.22, 9.23, 28.43], [-3.98, 8.41, 27.77], [-5.93, 6.46, 27.77], [-1.75, 9.27, 27.09], [-2.87, 5.34, 26.6], [0.99, 8.9, 26.83], [-1.38, 6.52, 26.83], [-3.12, 10.64, 26.4], [-4.32, 6.8, 26.3], [-2.38, 7.7, 25.87], [-0.19, 9.9, 25.86], [-7.07, 11.85, 43.52], [-9.37, 9.55, 43.52], [-5.25, 12.77, 42.96], [-6.37, 8.85, 42.96], [-7.14, 7.24, 42.55], [-4.77, 9.61, 42.55], [3.43, 4.08, 42.66], [-7.73, 10.21, 42.45], [-5.48, 11.08, 41.63], [-3.57, 12.99, 41.63], [-7.79, 12.2, 40.97], [-9.73, 10.26, 40.97], [-3.61, 11.12, 40.42], [-7.28, 9.76, 40.27], [-3.89, 13.96, 40.02], [-6.44, 11.4, 40.02], [-5.58, 13.09, 39.84], [0.79, 1.68, 39.58], [-5.08, 10.7, 38.97], [-3.18, 12.59, 38.97], [-7.37, 11.75, 38.39], [-9.28, 9.84, 38.39], [-5.09, 12.61, 37.78], [-6.42, 8.89, 37.59], [-2.23, 12.27, 37.37], [-4.76, 9.75, 37.37], [3.63, 3.89, 37.14], [-7.78, 10.26, 36.95], [-5.5, 11.11, 36.34], [-3.6, 13.02, 36.34], [-7.8, 12.18, 35.74], [-9.7, 10.27, 35.74], [-3.58, 11.1, 35.13], [-7.29, 9.77, 34.94], [-3.92, 13.95, 34.71], [-6.44, 11.43, 34.72], [-5.58, 13.09, 34.49], [0.79, 1.68, 34.31], [-5.07, 10.68, 33.69], [-3.17, 12.59, 33.69], [-7.37, 11.75, 33.09], [-9.28, 9.84, 33.09], [-5.09, 12.61, 32.48], [-6.42, 8.89, 32.29], [-2.23, 12.27, 32.07], [-4.76, 9.75, 32.07], [3.63, 3.89, 31.84], [-7.78, 10.26, 31.66], [-5.5, 11.11, 31.04], [-3.6, 13.02, 31.04], [-7.79, 12.16, 30.46], [-9.69, 10.27, 30.45], [-3.57, 11.09, 29.86], [-7.3, 9.77, 29.53], [-3.95, 13.93, 29.43], [-6.41, 11.47, 29.43], [-5.59, 13.11, 29.15], [0.8, 1.68, 29.05], [-5.06, 10.67, 28.45], [-3.16, 12.58, 28.44], [-7.4, 11.82, 27.84], [-9.34, 9.87, 27.84], [-5.11, 12.62, 26.96], [-6.21, 8.68, 26.88], [-2.34, 12.24, 26.88], [-4.73, 9.85, 26.88], [3.62, 3.89, 26.44], [-7.6, 10.07, 26.75], [-5.83, 10.97, 25.94], [-3.45, 13.34, 25.94], [-0.35, 5.12, 43.52], [-2.65, 2.82, 43.52], [1.47, 6.04, 42.96], [0.35, 2.12, 42.96], [-0.42, 0.52, 42.55], [1.96, 2.89, 42.55], [0.07, 7.44, 42.66], [-1.01, 3.48, 42.45], [1.24, 4.36, 41.63], [3.15, 6.27, 41.63], [-1.07, 5.48, 40.97], [-3.01, 3.54, 40.97], [3.11, 4.4, 40.42], [-0.56, 3.03, 40.27], [2.84, 7.24, 40.02], [0.28, 4.68, 40.02], [1.15, 6.37, 39.84], [-2.57, 5.05, 39.58], [1.64, 3.98, 38.97], [3.54, 5.87, 38.97], [-0.65, 5.03, 38.39], [-2.55, 3.12, 38.39], [1.63, 5.89, 37.78], [0.3, 2.17, 37.59], [4.49, 5.55, 37.37], [1.97, 3.03, 37.37], [0.27, 7.25, 37.14], [-1.06, 3.54, 36.95], [1.22, 4.39, 36.34], [3.13, 6.3, 36.34], [-1.07, 5.46, 35.74], [-2.98, 3.55, 35.74], [3.14, 4.38, 35.13], [-0.57, 3.05, 34.94], [2.81, 7.23, 34.71], [0.29, 4.71, 34.72], [1.14, 6.37, 34.49], [-2.57, 5.04, 34.31], [1.65, 3.96, 33.69], [3.55, 5.87, 33.69], [-0.65, 5.03, 33.09], [-2.55, 3.12, 33.09], [1.63, 5.89, 32.48], [0.3, 2.17, 32.29], [4.49, 5.55, 32.07], [1.97, 3.03, 32.07], [0.27, 7.25, 31.84], [-1.06, 3.54, 31.66], [1.22, 4.39, 31.04], [3.13, 6.3, 31.04], [-1.08, 5.45, 30.43], [-2.98, 3.56, 30.42], [3.14, 4.38, 29.88], [-0.59, 3.06, 29.59], [2.78, 7.24, 29.41], [0.28, 4.74, 29.42], [1.12, 6.4, 29.17], [-2.54, 5.01, 28.97], [1.64, 3.97, 28.47], [3.54, 5.88, 28.47], [-0.66, 5.04, 27.73], [-2.57, 3.14, 27.73], [1.57, 5.95, 27.1], [0.49, 1.99, 26.82], [4.35, 5.52, 26.91], [2.0, 3.17, 26.91], [0.24, 7.28, 26.48], [-0.86, 3.34, 26.29], [1.05, 4.32, 25.9], [3.2, 6.47, 25.9]], "relaxed_positions_A": [[-5.04, 7.57, 6.88], [-2.52, 5.04, 7.2], [-5.04, 7.57, 9.26], [-0.01, 10.08, 10.17], [-2.53, 7.56, 10.16], [-2.52, 5.04, 11.04], [-5.04, 7.56, 13.13], [-2.52, 5.04, 13.48], [-5.04, 7.56, 16.8], [-2.52, 5.04, 17.15], [-5.04, 7.56, 19.24], [-0.04, 10.06, 20.09], [-2.5, 7.6, 20.09], [-2.62, 5.13, 21.0], [-5.13, 7.63, 23.58], [-2.62, 5.13, 23.33], [-5.04, 12.61, 6.88], [-2.52, 10.09, 7.2], [-5.04, 12.61, 9.26], [-5.05, 10.08, 10.17], [-2.53, 12.6, 10.16], [-2.52, 10.08, 11.04], [-5.04, 12.6, 13.13], [-2.52, 10.08, 13.48], [-5.04, 12.6, 16.8], [-2.52, 10.08, 17.15], [-5.04, 12.6, 19.24], [-5.03, 10.12, 20.14], [-2.56, 12.58, 20.14], [-2.53, 10.08, 21.09], [-5.09, 12.64, 22.88], [-2.44, 9.98, 23.58], [0.0, 2.52, 6.88], [-7.56, 10.09, 7.2], [0.0, 2.53, 9.26], [5.04, 5.04, 10.17], [2.51, 2.52, 10.16], [-7.56, 10.08, 11.04], [0.0, 2.52, 13.13], [-7.56, 10.08, 13.48], [0.0, 2.52, 16.8], [-7.56, 10.08, 17.15], [0.0, 2.52, 19.24], [4.99, 5.03, 20.13], [2.52, 2.56, 20.12], [-7.54, 10.06, 21.04], [-0.14, 2.64, 23.18], [-7.61, 10.13, 23.35], [0.0, 7.57, 6.88], [2.52, 5.04, 7.2], [0.0, 7.57, 9.26], [-0.01, 5.04, 10.17], [2.51, 7.56, 10.16], [2.52, 5.04, 11.04], [0.0, 7.56, 13.13], [2.52, 5.04, 13.48], [0.0, 7.56, 16.8], [2.52, 5.04, 17.15], [0.0, 7.56, 19.24], [-0.0, 5.06, 20.15], [2.5, 7.55, 20.15], [2.5, 5.05, 20.99], [0.02, 7.53, 22.9], [2.49, 5.05, 23.57], [-3.7, 8.48, 43.56], [-6.0, 6.18, 43.56], [-1.88, 9.4, 43.0], [-3.0, 5.48, 43.0], [-3.77, 3.87, 42.59], [-1.39, 6.24, 42.59], [-3.28, 10.8, 42.7], [-4.36, 6.84, 42.49], [-2.11, 7.71, 41.67], [-0.2, 9.62, 41.67], [-4.42, 8.83, 41.01], [-6.36, 6.89, 41.01], [-0.24, 7.75, 40.45], [-3.91, 6.38, 40.31], [-0.51, 10.59, 40.06], [-3.07, 8.03, 40.06], [-2.2, 9.72, 39.88], [-5.92, 8.4, 39.62], [-1.71, 7.33, 39.01], [0.19, 9.22, 39.01], [-4.0, 8.38, 38.43], [-5.9, 6.47, 38.43], [-1.72, 9.24, 37.81], [-3.05, 5.52, 37.63], [1.14, 8.9, 37.4], [-1.38, 6.38, 37.41], [-3.08, 10.6, 37.18], [-4.41, 6.89, 36.99], [-2.13, 7.74, 36.38], [-0.22, 9.65, 36.38], [-4.42, 8.81, 35.78], [-6.33, 6.9, 35.78], [-0.21, 7.73, 35.17], [-3.92, 6.4, 34.98], [-0.54, 10.58, 34.75], [-3.06, 8.06, 34.75], [-2.21, 9.72, 34.53], [-5.92, 8.4, 34.34], [-1.7, 7.31, 33.73], [0.2, 9.22, 33.73], [-4.0, 8.38, 33.13], [-5.9, 6.47, 33.13], [-1.72, 9.24, 32.51], [-3.05, 5.52, 32.33], [1.14, 8.9, 32.11], [-1.38, 6.38, 32.11], [-3.08, 10.6, 31.88], [-4.41, 6.89, 31.69], [-2.13, 7.74, 31.08], [-0.22, 9.65, 31.08], [-4.41, 8.8, 30.49], [-6.32, 6.89, 30.49], [-0.21, 7.73, 29.89], [-3.92, 6.4, 29.63], [-0.55, 10.58, 29.44], [-3.06, 8.07, 29.44], [-2.2, 9.72, 29.19], [-5.88, 8.36, 29.06], [-1.71, 7.27, 28.48], [0.25, 9.23, 28.48], [-3.99, 8.4, 27.81], [-5.92, 6.47, 27.81], [-1.74, 9.26, 27.09], [-2.83, 5.31, 26.63], [1.01, 8.89, 26.87], [-1.36, 6.5, 26.87], [-3.12, 10.64, 26.45], [-4.29, 6.77, 26.33], [-2.37, 7.68, 25.92], [-0.16, 9.9, 25.92], [-7.06, 11.84, 43.56], [-9.36, 9.54, 43.56], [-5.24, 12.76, 43.0], [-6.36, 8.84, 43.0], [-7.13, 7.23, 42.59], [-4.76, 9.6, 42.59], [3.44, 4.07, 42.7], [-7.72, 10.2, 42.49], [-5.47, 11.07, 41.67], [-3.56, 12.98, 41.67], [-7.78, 12.19, 41.01], [-9.72, 10.26, 41.01], [-3.6, 11.12, 40.45], [-7.27, 9.75, 40.31], [-3.88, 13.95, 40.06], [-6.43, 11.39, 40.06], [-5.56, 13.08, 39.88], [0.8, 1.68, 39.62], [-5.07, 10.69, 39.01], [-3.17, 12.58, 39.01], [-7.36, 11.75, 38.43], [-9.27, 9.83, 38.43], [-5.08, 12.6, 37.81], [-6.41, 8.88, 37.63], [-2.22, 12.26, 37.4], [-4.75, 9.74, 37.41], [3.64, 3.88, 37.18], [-7.77, 10.25, 36.99], [-5.49, 11.1, 36.38], [-3.58, 13.01, 36.38], [-7.79, 12.17, 35.78], [-9.69, 10.26, 35.78], [-3.57, 11.09, 35.17], [-7.28, 9.76, 34.98], [-3.9, 13.94, 34.75], [-6.42, 11.42, 34.75], [-5.57, 13.09, 34.53], [0.8, 1.67, 34.34], [-5.06, 10.67, 33.73], [-3.16, 12.58, 33.73], [-7.36, 11.75, 33.13], [-9.27, 9.83, 33.13], [-5.08, 12.6, 32.51], [-6.41, 8.88, 32.33], [-2.22, 12.26, 32.11], [-4.75, 9.74, 32.11], [3.64, 3.88, 31.88], [-7.77, 10.25, 31.69], [-5.49, 11.1, 31.08], [-3.58, 13.01, 31.08], [-7.78, 12.16, 30.5], [-9.68, 10.26, 30.5], [-3.55, 11.07, 29.89], [-7.28, 9.76, 29.61], [-3.94, 13.92, 29.46], [-6.4, 11.46, 29.46], [-5.58, 13.1, 29.19], [0.81, 1.67, 29.08], [-5.05, 10.66, 28.49], [-3.14, 12.57, 28.49], [-7.39, 11.8, 27.88], [-9.32, 9.87, 27.88], [-5.09, 12.61, 26.97], [-6.23, 8.71, 26.97], [-2.32, 12.25, 26.91], [-4.73, 9.84, 26.91], [3.63, 3.89, 26.5], [-7.61, 10.09, 26.68], [-5.82, 10.96, 25.97], [-3.44, 13.34, 25.97], [-0.34, 5.11, 43.56], [-2.64, 2.81, 43.56], [1.48, 6.03, 43.0], [0.36, 2.11, 43.0], [-0.41, 0.51, 42.59], [1.97, 2.88, 42.59], [0.08, 7.43, 42.7], [-1.0, 3.47, 42.49], [1.25, 4.35, 41.67], [3.16, 6.26, 41.67], [-1.06, 5.47, 41.01], [-2.99, 3.53, 41.01], [3.12, 4.39, 40.45], [-0.55, 3.02, 40.31], [2.85, 7.23, 40.06], [0.29, 4.67, 40.06], [1.16, 6.36, 39.88], [-2.56, 5.04, 39.62], [1.66, 3.97, 39.01], [3.55, 5.86, 39.01], [-0.64, 5.02, 38.43], [-2.54, 3.11, 38.43], [1.64, 5.88, 37.81], [0.31, 2.16, 37.63], [4.5, 5.54, 37.4], [1.98, 3.02, 37.41], [0.28, 7.24, 37.18], [-1.05, 3.53, 36.99], [1.23, 4.38, 36.38], [3.14, 6.29, 36.38], [-1.06, 5.45, 35.78], [-2.97, 3.54, 35.78], [3.15, 4.37, 35.17], [-0.56, 3.04, 34.98], [2.82, 7.22, 34.75], [0.3, 4.7, 34.75], [1.15, 6.36, 34.53], [-2.56, 5.04, 34.34], [1.66, 3.95, 33.73], [3.56, 5.86, 33.73], [-0.64, 5.02, 33.13], [-2.54, 3.11, 33.13], [1.64, 5.88, 32.51], [0.31, 2.16, 32.33], [4.5, 5.54, 32.11], [1.98, 3.02, 32.11], [0.28, 7.24, 31.88], [-1.05, 3.53, 31.69], [1.23, 4.38, 31.08], [3.14, 6.29, 31.08], [-1.07, 5.44, 30.48], [-2.96, 3.55, 30.48], [3.15, 4.37, 29.9], [-0.57, 3.05, 29.64], [2.79, 7.23, 29.44], [0.29, 4.73, 29.44], [1.14, 6.38, 29.21], [-2.53, 5.0, 29.0], [1.65, 3.95, 28.51], [3.57, 5.87, 28.51], [-0.65, 5.03, 27.79], [-2.55, 3.13, 27.79], [1.58, 5.94, 27.12], [0.5, 1.98, 26.86], [4.36, 5.51, 26.95], [2.01, 3.16, 26.95], [0.24, 7.28, 26.54], [-0.85, 3.33, 26.29], [1.05, 4.31, 25.95], [3.21, 6.48, 25.95]], "largest_force_eV_per_A": 0.033}, "notes_on_the_results": {"warnings": ["In the slab of ScAlO₃, the elements' potentials have shifted from the bulk's by amounts that differ by 0.27 eV, and their mean places its edges."]}, "run_times": ["structure search with the learned potential PET-MAD and D3 (274 atoms): 1,037 s on 16 vCPUs (AMD EPYC).", "r²SCAN+rVV10 potentials and edges of a bulk crystal in our DFT code, 2 runs (8 to 20 atoms): 5 to 6 s each on 16 vCPUs (AMD EPYC).", "HSE06 band edges of a bulk crystal in our DFT code, 2 runs (8 to 20 atoms): 8 to 11 s each on 16 vCPUs (AMD EPYC).", "r²SCAN+rVV10 relaxation of a slab in our DFT code, 3 runs (64 to 274 atoms): 45 to 855 s each on 16 vCPUs (Intel Xeon).", "r²SCAN+rVV10 single point of a slab in our DFT code, 3 runs (64 to 274 atoms): 104 to 474 s each on 16 vCPUs (Intel Xeon)."]}